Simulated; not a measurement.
{"property": "local vibrational modes of a defect", "host": "wurtzite BeO", "formula": "BeO", "defect": "B on a site of Be paired with B on a site of Be", "symbol": "B_Be–B_Be", "charge": "-1", "space_group_of_the_host": "P6_3mc", "series": ["Local modes of B on a site of Be paired with another defect, in wurtzite BeO", "Local modes of B_Be–B_Be in wurtzite BeO, by charge", "Local modes of B_Be–B_Be(-1) across hosts"], "method": "Every value is calculated by DFT, and not measured, in the plane-wave PAW program VASP 6.6.1, and is in the meta-GGA r²SCAN unless it's under another method's name. The cell has 104 sites, on the lattice of r²SCAN in our DFT code, with one mean-value k-point, a cutoff of 500 eV and the PAW files B_GW, Be and O_GW_new. Its charge has a uniform background, and its forces no correction for that. Each run began with a rough one in PBEsol, from neutral atoms, whose mismatch in charge can set off a BRMIX warning there. The form and spin that it starts from were the lowest at this charge in HSE06, in a search of many sites, shapes and spins in our DFT code, on an earlier build, in which this charge is stable for some Fermi levels. That leaves out states whose carrier spreads into the host's bands. Such a search misses a lower form in about 4% of cases. r²SCAN relaxed that start, and moved each light atom (B#2 and B#1) by ±0.02 Å along three axes. The other force constants began as the perfect supercell's in r²SCAN, with guessed springs for new bonds. Those that a local mode needs were then calculated, by further moves along it, until at least 95% of it lay along calculated moves. That analysis is by our own code. To compare methods, the screened hybrid HSE06 and the GGAs PBEsol and RPBE were each set to relax the defect in that cell, and to move it there along the highest of those modes, up to three (only the highest of a degenerate set), allowing for a small change in their shape. All keep that one lattice. Each method's own would change its values. There is no dispersion term, spin–orbit coupling, temperature or zero-point expansion of the lattice.", "lab_check": "For modes of heavier atoms, r²SCAN passed a check against 45 measured lines in semiconductors, with none in an oxide. It found no mode for one. Its harmonic values of the rest were 2.0% off on average and 9% at worst, and its changes between defects in one host were 8% off, with the right sign in 269 of the 270 that were over 3%. HSE06 was about 2% off, and PBEsol and RPBE 3 to 4% too low. Over both H and heavier atoms, 45 isotope shifts were 4.6% off. Most of the measured lines were read in abstracts, reviews and tables, and no mode in a gap of the host's bands was among them.", "known_error": "In 95 defects in oxides, nitrides and other crystals with wide gaps, a cell of about twice this size changed local modes by 0.5% on average and 2.6% at most, but for one that relaxed otherwise. A 2×2×2 k-mesh changed those of about 120 defects by 0.2% on average and 3% at most. Harder PAW files at 950 eV changed 115 defects' modes by 0.5% on average and 7% at most. Moving every atom changed three defects' by at most 0.2%. A mode near a band's edge can count as local in one cell and not in another, and one can be missed if it's weakly localised, above all in a gap, or if it lies mostly on a displaced neighbour. Under 1,000 cm⁻¹ HSE06's values, which come from its forces, are now and then rough. ", "definitions": "A local mode here lies outside the perfect crystal's phonon bands (over 1% above their top, or in a gap and 2.5% clear of them), and has at least 30% of its kinetic energy on the light atoms and their neighbours. The defect's other atoms may have modes of their own, which are given apart, and only where they were calculated and lie over 2% above the bands. The point group is that of the atoms within about 3 Å of the defect, to 0.05 Å. Modes that it makes degenerate are given as one, at their mean, since the cell's shape and its k-points can split them, and can lower the point group too. Wavenumbers are harmonic unless they're called anharmonic, and are for each element's commonest isotope. Whether a mode shows in infrared absorption or Raman scattering isn't calculated. A light atom's force constants and own wavenumbers are with every other atom held, along its three principal axes, and aren't lines of a spectrum. Its quartiles are those of the wavenumbers among which its kinetic energy along that axis is shared once all atoms move. Inside the host's bands these are rough, since they rest mostly on the perfect crystal's force constants, and are no sharp lines. A small v is a vacancy.", "structure_in_r²SCAN": {"shape": "One B lies 0.63 Å from a 4-fold site of Be, with 2 O at 1.52 Å and 1 B at 1.63 Å. One B lies 0.75 Å from a 4-fold site of Be, with 3 O at 1.44 to 1.61 Å and 1 B at 1.63 Å. Those two atoms are 1.63 Å apart.", "point_group": "C1", "atoms_Å": {"B#1": "0.000 0.000 0.000", "B#2": "0.622 1.493 -0.197", "O#3": "-0.420 2.035 -1.024", "O#4": "-0.442 -0.244 1.430", "O#5": "0.827 -1.003 -0.786", "O#6": "2.067 1.432 -0.854", "O#7": "0.810 2.153 1.262"}, "largest_force_left_eV/Å": 0.008}, "electrons_in_r²SCAN": {"net_spin_μB": 1, "moments_in_the_atoms'_spheres_μB": {"B#1": 0.43, "O#3": 0.06}, "least_gap_within_one_spin_at_the_k_point_eV": 3.17, "energies_of_other_net_spins_above_it_unrelaxed_eV": {"3 μB": 5.9}}, "top_of_the_host's_phonon_bands_in_r²SCAN": "1090 cm⁻¹, from the force constants of a perfect cell of 224 sites. Those lack the long-range field of the longest longitudinal optical waves, which may lie higher, or in a gap. Without that field a gap among the optical bands can also close, and a mode in it then isn't listed.", "local_modes": [{"r²SCAN_wavenumber_cm⁻¹": 1225, "degeneracy": 1, "lies": "12% above the host's phonon bands", "motion": "It's shared by B#1 and B#2.", "shares_of_its_kinetic_energy": {"B#1": 0.47, "B#2": 0.42, "O#5": 0.03, "O#4": 0.03}, "moves_for_a_longest_of_1": {"B#1": "-0.19 -0.95 0.24", "B#2": "0.18 0.90 -0.23", "O#3": "0.09 -0.10 0.09", "O#4": "0.04 0.11 -0.16", "O#5": "-0.07 0.20 0.02", "O#6": "-0.06 -0.07 0.03", "O#7": "-0.02 -0.10 -0.02"}, "changes_of_bonds_with_those_moves": {"B#2–O#3": -0.5, "B#2–O#6": -0.28, "B#2–O#7": -0.25, "B#1–B#2": 1.9, "B#1–O#4": -0.61, "B#1–O#5": -0.58}, "direction_of_B#1's_move": "76° from the c axis", "isotopes_in_r²SCAN": [{"change": "¹⁰B in place of ¹¹B at B#2 and B#1", "wavenumber_cm⁻¹": 1279, "shift_cm⁻¹": 53.3}], "by_method_cm⁻¹": {"r²SCAN": 1225, "HSE06": 1232, "PBEsol": 1191, "RPBE": 1208}, "methods'_range_as_%_of_their_mean": 3.3}], "light_atoms_in_r²SCAN": [{"atom": "B#2", "neighbours_Å": {"O#3": 1.437, "O#6": 1.589, "O#7": 1.612, "B#1": 1.629}, "principal_axes": [{"axis": "0.06 -0.93 0.37", "force_constant_eV/Å²": 38.6, "own_wavenumber_cm⁻¹": 976, "quartiles_cm⁻¹": [640, 1050, 1230]}, {"axis": "0.90 0.21 0.38", "force_constant_eV/Å²": 24.8, "own_wavenumber_cm⁻¹": 783, "quartiles_cm⁻¹": [490, 690, 1040]}, {"axis": "-0.43 0.31 0.85", "force_constant_eV/Å²": 18.5, "own_wavenumber_cm⁻¹": 677, "quartiles_cm⁻¹": [510, 630, 850]}]}, {"atom": "B#1", "neighbours_Å": {"O#4": 1.516, "O#5": 1.519, "B#2": 1.629}, "principal_axes": [{"axis": "0.19 0.95 -0.26", "force_constant_eV/Å²": 39.5, "own_wavenumber_cm⁻¹": 987, "quartiles_cm⁻¹": [600, 1100, 1230]}, {"axis": "0.41 -0.31 -0.86", "force_constant_eV/Å²": 22.2, "own_wavenumber_cm⁻¹": 740, "quartiles_cm⁻¹": [440, 730, 940]}, {"axis": "0.89 -0.06 0.44", "force_constant_eV/Å²": 12.1, "own_wavenumber_cm⁻¹": 547, "quartiles_cm⁻¹": [430, 550, 600]}]}], "bonds_by_method_Å": {"B#2–O#3": {"r²SCAN": 1.437, "HSE06": 1.438, "PBEsol": 1.446, "RPBE": 1.447}, "mean from B#1 to O#4 and O#5": {"r²SCAN": 1.518, "HSE06": 1.509, "PBEsol": 1.51, "RPBE": 1.516}}, "host_crystal": {"primitive_cell_Å": ["2.6907 0.0000 0.0000", "-1.3454 2.3303 0.0000", "0.0000 0.0000 4.3706"], "supercell_matrices": {"104 sites": [[-1, -4, 0], [-3, 1, 0], [-1, -2, -2]]}}, "run_times": ["r²SCAN relaxation, force constants and local modes, in VASP, in the small cell (104 atoms): 2,855 s on 16 vCPUs (Intel Xeon).", "HSE06 relaxation and displacements, in VASP, in the small cell (104 atoms): 1,376 s on 32 vCPUs (Intel Xeon).", "PBEsol relaxation and displacements, in VASP, in the small cell (104 atoms): 981 s on 16 vCPUs (Intel Xeon).", "RPBE relaxation and displacements, in VASP, in the small cell (104 atoms): 1,198 s on 16 vCPUs (AMD EPYC).", "r²SCAN single point at another spin, in VASP, in the small cell (104 atoms): 127 s on 16 vCPUs (Intel Xeon)."]}